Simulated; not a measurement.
{"formula": "Ti4Ru7Sb6", "space_group": "Im-3m", "property": "orbital make-up of the electronic states", "method": {"name": "r²SCAN, with Löwdin's projections of the states", "program": "our DFT code", "known_error": "In our tests on 61 crystals, our DFT code and VASP agreed within 0.05 eV on a centre and 1 point on a share nine times in ten, but another choice of orbitals often changes a share by 10 to 60% of itself, and typically moves a centre by 0.1 eV, or by 0.3 for an early metal's d and 0.7 for a metal's p."}, "notes": ["Our DFT code projects the states on free atoms' orbitals, made orthogonal by Löwdin's method, and our own script averages over energy, so counts and shares are approximate.", "A shell's centre is the mean energy of the middle 80% of its filled states, over all its element's atoms, and its marks are the means around their 10% and 90% points. Its count includes its share of the bonds, so a formally empty shell has one too.", "Energies are from the Fermi level, and states are counted down to −12 eV, or −17 for Ti 3d, Sb 5s and Sb 5p. A shell may have gaps between its marks, so its centre is a mean and needn't be a level. Weight in a distant band can pull a mark far out, and the centre too.", "Densities of states are of both spins, and are converged to about 5%, except beside narrow peaks and in dips. Those at the Fermi level are averaged over about 0.1 eV, so beside a steep edge they take in its tail.", "The rest of the states lies in shells that aren't named, such as most elements' outer s, or in no orbital, as between the atoms. Most metals' empty p shells aren't projected on, so their neighbours' counts and shares take in part of that weight.", "These states are calculated without spin–orbit coupling, which would split Sb 5p."], "structure": {"cell": {"a": 8.374}, "sites": [["Ti", "8c", 0.25, 0.25, 0.25], ["Ru", "2a", 0, 0, 0], ["Ru", "12d", 0.25, 0, 0.5], ["Sb", "12e", 0.3099, 0, 0]], "relaxed_in": "r²SCAN", "starting_structure": "a guess, made by putting other elements into a known structure and scaling its cell"}, "values": {"filled_shells": {"Ti 3d": {"electrons_per_atom": 2.8, "centre_eV": -2.15, "lower_mark_eV": -5.0, "upper_mark_eV": -0.3}, "Ru 4d": {"electrons_per_atom": 7.6, "centre_eV": -2.52, "lower_mark_eV": -5.1, "upper_mark_eV": -0.6}, "Sb 5s": {"electrons_per_atom": 1.5, "centre_eV": -10.74, "lower_mark_eV": -12.0, "upper_mark_eV": -6.7}, "Sb 5p": {"electrons_per_atom": 3.4, "centre_eV": -4.45, "lower_mark_eV": -6.5, "upper_mark_eV": -1.7}}, "states_at_the_fermi_level_per_eV_per_atom": 0.62, "mean_states_per_eV_per_atom_in_ranges_from_the_fermi_level": {"−1.5 to 0 eV": 0.81, "−0.3 to 0 eV": 1.0, "0 to 0.3 eV": 0.52, "0 to 1.5 eV": 1.16}, "shares_at_the_fermi_level_percent": {"Ru 4d": 68, "Ti 3d": 24, "Sb 5p": 4, "the rest": 4}, "states_at_the_fermi_level_per_eV_per_atom_of_its_element": {"Ti 3d": 0.63, "Ru 4d": 1.02, "Sb 5s": 0.008, "Sb 5p": 0.071}}, "ground_state": {"method": "r²SCAN", "program": "our DFT code", "energy_above_hull_meV_per_atom": 294, "magnetic_order": "none"}, "notes_on_the_results": {"notes": ["Within 1.5 eV of the Fermi level the density of states, per eV and atom and averaged over about 0.1 eV, is highest (2.49) at +0.55 eV. It stays above half of that from +0.33 to +0.88 eV. Within 1.5 eV of the Fermi level it is lowest (0.24) at −0.45 eV."]}, "run_times": {"this_property": ["Our DFT code, r²SCAN single point with density of states (17 atoms, 6×6×6 k-mesh, 11×11×11 k-mesh for the density of states): 23 s on 16 vCPUs (Intel Xeon)."]}}